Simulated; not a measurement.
{"material": "Fm-3m Pt(110) on C2/c ZrMo₂O₈(001)", "family": "metals on semiconductors and insulators", "design": {"substrate": "ZrMo2O8", "film": "Pt", "fit": 1}, "method": "One abrupt interface between two stoichiometric slabs in vacuum, at 0 K, with the film strained to the substrate. Indices are on the axes of each space group's standard setting. Each crystal was relaxed beforehand in r²SCAN+rVV10 in VASP. The learned potential PET-MAD ranked its faces and endings, and with D3 chose the arrangement, and but for magnetic metals and some other magnets set the film's thinning and inner displacements and each slab's far face, which DFT holds as they are. r²SCAN+rVV10 in our DFT code (PAW, 480 eV, dipole correction) relaxed up to 6 Å on each side of the interface, and the same atoms of each slab alone, for up to three pairs of endings. The values are those of the pair with the highest work of separation less the cost of its two cuts, which is the potential's less what the bare slabs gain in DFT. Band edges are those of the unstrained bulk crystals in HSE06, plus any spin–orbit shift from r²SCAN in VASP, lined up by the atoms' potentials in each slab's middle, and followed to the interface along any field there.", "check_against_measurements": {"summary": "The barriers were compared with published measurements on 249 pairs, whatever face was measured and with a pair's two barriers related by its measured gap, and were 0.45 eV off for electrons and 0.53 for holes (root mean square), with the largest misses on wide gaps. Their differences between two substrates under one metal beat predicting none, though for electrons only narrowly without the gaps of over 5 eV, but those between two metals on one substrate didn't: they were 0.44 eV off against 0.38, though 70% of those measured at 0.2 eV or more had the right sign. The works were compared with those of 62 pairs, mostly from liquid drops on ceramics or glass and then raised by 28% (the median by which the solid metals' calculated surface energies exceed their liquids' measured surface tensions), and were 0.76 J/m² too high on average, most of all on nitrides, SiC and diamond, and their differences were worse than predicting none (1.04 against 0.54 J/m²). The dipole is unchecked. Where two metals' barriers were calculated to differ by 0.65 eV or more, the measured difference was typically a third of that, so a ranking of metals is the calculation's, and may not hold in real contacts. The 25 electron barriers that were calculated at 0.6 eV or less, with 1.5 eV or more for holes, were 0.5 eV too low on average. About a fifth of the library was added after this comparison: most of its magnets, ordered alloys and semimetals, every crystal of over 24 atoms, and those with Pr, Nd or a noble gas. Eleven electron barriers with those metals, seven of them Cr's, were then 0.77 eV off, or 0.43 without Cr on BN, which was 2.2 eV too low. Three more were stopped unfinished.", "properties": {"electron barrier": {"bar": "missed, with an error in a change of substrate of 0.63 eV, against a bar of 0.40 and 1.31 for predicting no change", "least_change_taken_as_resolved": "0.65 eV"}, "hole barrier": {"bar": "missed, with an error in a change of substrate of 0.80 eV, against a bar of 0.40 and 1.71 for predicting no change", "least_change_taken_as_resolved": "0.8 eV"}}, "failed": {"a barrier's change between two metals on one substrate": "an error of 0.44 eV, against a bar of 0.40 and 0.38 for predicting no change", "work of separation": "an error in a change of 1.04 J/m², against a bar of 0.45 and 0.54 for predicting no change"}}, "known_limit": "Against measurements of liquid metals on crystals with a gap, this method's works of separation did worse than predicting no change. They are those of ideal, clean faces, and can be many times the measured ones, above all on diamond, SiC and nitrides.", "warnings": ["Nothing tests how far the two crystals would react in time, or whether this interface could be grown. Other faces, endings or oxygen contents can give very different values."], "substrate": {"formula": "ZrMo2O8", "space_group": "C2/c", "lattice_lengths_A": [11.479, 7.852, 7.46], "face": "(001)", "cells_in_the_ending": 1, "outer_planes_before_relaxing": "O₂, O₂ at 0.8 Å, ZrMo₂ at 1.2 Å, O₂ at 1.6 Å", "on_the_relaxed_bare_face": "each element's outermost atom lies at a depth of 0.0 Å for O, 1.2 Å for Zr and 1.3 Å for Mo", "hse06_gap_eV": 4.33, "r2scan_rvv10_gap_without_spin_orbit_coupling_eV": 3.3, "spin_orbit_coupling_included": true, "bare_ionisation_energy_eV": 9.1, "bare_electron_affinity_eV": 4.77}, "film": {"formula": "Pt", "space_group": "Fm-3m", "lattice_lengths_A": [3.935, 3.935, 3.935], "face": "(110)", "cells_in_the_ending": 1, "outer_planes_before_relaxing": "Pt, Pt at 1.4 Å, Pt at 2.8 Å", "note": "The lattice lengths are the unstrained crystal's, and the bare levels the strained film's.", "bare_work_function_eV": 5.42}, "fit": "4 cells of Pt(110) on 1 of ZrMo₂O₈(001), with [1-11] along [1-10], in 45.1 Å² and 102 atoms; the film is strained by +3.1% and −0.2% in the plane and −1.4% along its normal", "values": {"electron_barrier_eV": 0.67, "hole_barrier_eV": 3.66, "work_of_separation_J_per_m2": 1.18, "shortest_distance_across_A": 1.99, "interface_dipole_eV": -0.02}, "standard_errors": {}, "definitions": {"electron_barrier_eV": "The substrate's conduction edge less the Fermi level.", "hole_barrier_eV": "The Fermi level less the substrate's valence edge.", "work_of_separation_J_per_m2": "The energy to part the interface into two relaxed slabs, with the film still strained.", "shortest_distance_across_A": "The shortest distance between an atom of the substrate and one of the film.", "interface_dipole_eV": "How far joining raises the film's levels against the substrate's, from where a common vacuum level puts them."}, "search": ["the learned potential PET-MAD, with D3's dispersion, relaxed 32 placings, and has a work of separation of 1.19 J/m² for this one", "ZrMo₂O₈ ends, before relaxing and in one cell of its face, in O₂, O₂ at 0.8 Å, ZrMo₂ at 1.2 Å, O₂ at 1.6 Å"], "other_endings": [], "bonding": "shortest distance across 1.99 Å (Pt–O, the film's atom first); contacts within 1.17 times their covalent radii and 0.7 Å of both atoms' shortest: Pt–O 8.9 per nm² at 1.99–2.25 Å", "structure": {"cell_A": [[6.954, 0.0, 0.0], [2.52, 6.481, 0.0], [0.0, 0.0, 44.8]], "symbols": "O O O O Mo Zr Mo O O O O O O O O Mo Zr Mo O O O O O O O O Mo Zr Mo O O O O O O O O Mo Zr Mo O O O O O O O O Mo Zr Mo O O O O O O O O Mo Zr Mo O O O O Pt Pt Pt Pt Pt Pt Pt Pt Pt Pt Pt Pt Pt Pt Pt Pt Pt Pt Pt Pt Pt Pt Pt Pt Pt Pt Pt Pt Pt Pt Pt Pt Pt Pt Pt Pt", "substrate_atoms": 66, "positions_from_the_learned_potential_A": [[4.47, 0.0, 7.2], [7.08, 1.48, 7.36], [5.86, 3.84, 8.15], [8.52, 4.08, 7.98], [5.73, 6.42, 8.44], [8.94, 6.14, 8.43], [7.24, 2.9, 8.46], [4.04, 5.75, 8.17], [2.8, 1.54, 8.82], [7.09, 5.94, 9.63], [6.6, 1.32, 9.68], [7.4, 3.37, 10.42], [2.42, 5.29, 10.45], [3.98, 3.04, 11.05], [5.2, 5.46, 11.24], [6.64, 1.82, 11.57], [7.31, 5.13, 11.6], [3.69, 4.6, 11.61], [5.27, 0.74, 11.87], [0.99, 0.94, 12.17], [6.47, 3.33, 12.66], [2.0, 4.55, 12.77], [4.19, 4.44, 13.55], [6.68, 5.66, 13.66], [2.69, 1.52, 14.21], [5.38, 1.75, 14.48], [2.48, 4.36, 14.69], [5.84, 3.8, 14.74], [4.01, 0.65, 14.79], [7.92, 3.49, 14.99], [9.11, 5.92, 15.26], [3.81, 3.69, 15.81], [5.85, 5.58, 15.93], [4.01, 1.17, 16.7], [6.05, 3.05, 16.81], [0.75, 0.83, 17.36], [1.94, 3.25, 17.64], [5.84, 6.09, 17.84], [4.02, 2.94, 17.89], [7.38, 2.38, 17.94], [4.48, 4.99, 18.15], [7.17, 5.22, 18.42], [3.18, 1.09, 18.97], [5.67, 2.3, 19.08], [0.9, 2.19, 19.86], [3.39, 3.41, 19.97], [8.87, 5.82, 20.39], [4.59, 6.0, 20.77], [6.15, 2.17, 20.98], [2.56, 1.57, 21.0], [3.2, 4.93, 21.0], [4.65, 1.31, 21.38], [5.9, 3.72, 21.58], [7.43, 1.45, 22.16], [2.36, 3.39, 22.17], [3.2, 5.42, 22.92], [2.79, 0.85, 23.06], [7.1, 5.3, 23.79], [5.8, 1.12, 24.58], [2.61, 3.82, 24.05], [0.83, 0.67, 24.1], [4.11, 0.35, 24.34], [1.22, 2.76, 24.65], [4.0, 2.88, 24.35], [2.73, 5.29, 25.2], [2.45, 0.31, 25.33], [5.8, 5.96, 37.6], [5.72, 3.53, 36.46], [3.43, 4.34, 34.97], [5.72, 3.53, 33.61], [5.79, 5.96, 32.27], [5.73, 3.5, 30.9], [5.78, 5.96, 29.56], [5.65, 3.56, 28.09], [5.83, 5.98, 26.9], [3.43, 4.34, 37.6], [3.35, 1.91, 36.46], [8.01, 2.72, 34.97], [3.35, 1.91, 33.61], [3.42, 4.34, 32.27], [3.34, 1.9, 30.9], [3.41, 4.34, 29.55], [3.33, 1.97, 28.12], [3.31, 4.42, 26.96], [1.06, 2.72, 37.6], [0.98, 0.29, 36.46], [5.64, 1.1, 34.97], [0.98, 0.29, 33.61], [8.01, 2.72, 32.27], [0.96, 0.3, 30.9], [7.98, 2.73, 29.47], [0.97, 0.34, 28.17], [7.95, 2.74, 26.85], [5.65, 1.1, 37.6], [8.09, 5.15, 36.46], [5.79, 5.96, 34.97], [8.08, 5.15, 33.61], [5.64, 1.1, 32.27], [8.08, 5.16, 30.91], [5.61, 1.12, 29.43], [7.98, 5.17, 28.15], [5.63, 1.14, 26.75]], "relaxed_positions_A": [[4.47, 0.0, 7.2], [7.08, 1.48, 7.36], [5.86, 3.84, 8.15], [8.52, 4.08, 7.98], [5.73, 6.42, 8.44], [8.94, 6.14, 8.43], [7.24, 2.9, 8.46], [4.04, 5.75, 8.17], [2.8, 1.54, 8.82], [7.09, 5.94, 9.63], [6.6, 1.32, 9.68], [7.4, 3.37, 10.42], [2.42, 5.29, 10.45], [3.98, 3.04, 11.05], [5.2, 5.46, 11.24], [6.64, 1.82, 11.57], [7.31, 5.13, 11.6], [3.69, 4.6, 11.61], [5.27, 0.74, 11.87], [0.99, 0.94, 12.17], [6.47, 3.33, 12.66], [2.0, 4.55, 12.77], [4.19, 4.44, 13.55], [6.68, 5.66, 13.66], [2.69, 1.52, 14.21], [5.38, 1.75, 14.48], [2.48, 4.36, 14.69], [5.84, 3.8, 14.74], [4.01, 0.65, 14.79], [7.92, 3.49, 14.99], [9.11, 5.92, 15.26], [3.81, 3.69, 15.81], [5.85, 5.58, 15.93], [4.01, 1.17, 16.7], [6.05, 3.05, 16.81], [0.75, 0.83, 17.36], [1.94, 3.25, 17.64], [5.84, 6.09, 17.84], [4.02, 2.94, 17.89], [7.38, 2.38, 17.94], [4.48, 4.99, 18.15], [7.17, 5.22, 18.42], [3.18, 1.09, 18.97], [5.67, 2.3, 19.08], [0.9, 2.19, 19.86], [3.39, 3.41, 19.97], [8.81, 5.8, 20.41], [4.52, 6.01, 20.75], [6.17, 2.19, 21.0], [2.57, 1.56, 21.05], [3.15, 4.92, 21.02], [4.65, 1.34, 21.36], [5.9, 3.76, 21.54], [7.41, 1.47, 22.16], [2.36, 3.37, 22.17], [3.15, 5.42, 22.91], [2.79, 0.8, 23.04], [7.09, 5.23, 23.81], [5.8, 1.08, 24.57], [2.62, 3.82, 24.07], [0.86, 0.68, 24.12], [4.13, 0.28, 24.36], [1.23, 2.74, 24.67], [4.02, 2.91, 24.34], [2.81, 5.29, 25.2], [2.47, 0.35, 25.33], [5.84, 6.0, 37.61], [5.76, 3.57, 36.47], [3.46, 4.38, 34.97], [5.75, 3.57, 33.62], [5.83, 6.0, 32.28], [5.76, 3.56, 30.89], [5.81, 6.01, 29.57], [5.68, 3.62, 28.09], [5.94, 6.05, 26.89], [3.47, 4.38, 37.61], [3.39, 1.95, 36.47], [8.05, 2.76, 34.97], [3.39, 1.95, 33.62], [3.46, 4.38, 32.28], [3.39, 1.96, 30.91], [3.44, 4.38, 29.56], [3.38, 1.99, 28.15], [3.29, 4.42, 26.98], [1.1, 2.76, 37.61], [1.02, 0.33, 36.47], [5.68, 1.14, 34.97], [1.02, 0.33, 33.62], [8.04, 2.76, 32.28], [1.01, 0.34, 30.91], [8.02, 2.76, 29.5], [1.03, 0.33, 28.17], [7.98, 2.77, 26.86], [5.68, 1.14, 37.61], [8.13, 5.19, 36.47], [5.83, 6.0, 34.97], [8.12, 5.19, 33.62], [5.68, 1.14, 32.28], [8.12, 5.19, 30.91], [5.68, 1.16, 29.49], [8.02, 5.21, 28.19], [5.72, 1.18, 26.81]], "largest_force_eV_per_A": 0.05}, "run_times": ["structure search with the learned potential PET-MAD and D3 (102 atoms): 278 s on 16 vCPUs (AMD EPYC).", "r²SCAN+rVV10 potentials and edges of a bulk crystal in our DFT code (22 atoms): 9 s on 16 vCPUs (AMD EPYC).", "HSE06 band edges of a bulk crystal in our DFT code (22 atoms): 20 s on 60 vCPUs (AMD EPYC).", "r²SCAN+rVV10 relaxation of a slab in our DFT code, 3 runs (36 to 102 atoms): 77 to 702 s each on 16 vCPUs (AMD EPYC).", "r²SCAN+rVV10 single point of a slab in our DFT code, 3 runs (36 to 102 atoms): 58 to 349 s each on 16 vCPUs (AMD EPYC)."]}